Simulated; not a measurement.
{"formula": "La3Ni2P2N3", "space_group": "I4/mmm", "property": "orbital make-up of the electronic states", "method": {"name": "r²SCAN, with Löwdin's projections of the states", "program": "our DFT code", "known_error": "In our tests on 61 crystals, our DFT code and VASP agreed within 0.05 eV on a centre and 1 point on a share nine times in ten, but another choice of orbitals often changes a share by 10 to 60% of itself, and typically moves a centre by 0.1 eV, or by 0.3 for an early metal's d and 0.7 for a metal's p."}, "notes": ["Our DFT code projects the states on free atoms' orbitals, made orthogonal by Löwdin's method, and our own script averages over energy, so counts and shares are approximate.", "A shell's centre is the mean energy of the middle 80% of its filled states, over all its element's atoms, and its marks are the means around their 10% and 90% points. Its count includes its share of the bonds, so a formally empty shell has one too.", "What a shell has below the lowest energy that is counted, as in the 2s bands of N, O and F, is left out, so its count can be short.", "Energies are from the Fermi level, and states are counted down to −12 eV. A shell may have gaps between its marks, so its centre is a mean and needn't be a level. Weight in a distant band can pull a mark far out, and the centre too.", "Densities of states are of both spins, and are converged to about 5%, except beside narrow peaks and in dips. Those at the Fermi level are averaged over about 0.1 eV, so beside a steep edge they take in its tail.", "The rest of the states lies in shells that aren't named, such as most elements' outer s, or in no orbital, as between the atoms. Most metals' empty p shells aren't projected on, so their neighbours' counts and shares take in part of that weight.", "The d shell of La is wide enough to take in part of the neighbours' states, so its weight in the filled states and at the Fermi level can be too high.", "The f shell of La is empty in the free atom, so its count is mixed in from other states, and its weight in the filled states and at the Fermi level depends much on the projection."], "values": {"filled_shells": {"La 5d": {"electrons_per_atom": 1.6, "centre_eV": -2.97, "lower_mark_eV": -6.5, "upper_mark_eV": -0.6}, "La 4f": {"electrons_per_atom": 0.2, "centre_eV": -2.32, "lower_mark_eV": -5.6, "upper_mark_eV": -0.3}, "Ni 3d": {"electrons_per_atom": 8.9, "centre_eV": -2.53, "lower_mark_eV": -4.5, "upper_mark_eV": -0.9}, "P 3p": {"electrons_per_atom": 3.2, "centre_eV": -5.27, "lower_mark_eV": -7.9, "upper_mark_eV": -1.7}, "N 2p": {"electrons_per_atom": 4.0, "centre_eV": -3.37, "lower_mark_eV": -6.0, "upper_mark_eV": -1.6}}, "states_at_the_fermi_level_per_eV_per_atom": 0.35, "mean_states_per_eV_per_atom_in_ranges_from_the_fermi_level": {"−1.5 to 0 eV": 0.42, "−0.3 to 0 eV": 0.37, "0 to 0.3 eV": 0.22, "0 to 1.5 eV": 0.23}, "shares_at_the_fermi_level_percent": {"Ni 3d": 34, "La 5d": 31, "P 3p": 14, "N 2p": 7, "La 4f": 7, "the rest": 7}, "states_at_the_fermi_level_per_eV_per_atom_of_its_element": {"La 5d": 0.36, "La 4f": 0.075, "Ni 3d": 0.59, "P 3p": 0.24, "N 2p": 0.083}}, "structure": {"cell": {"a": 3.803, "c": 21.396}, "sites": [["La", "2a", 0, 0, 0], ["La", "4e", 0, 0, 0.3766], ["Ni", "4d", 0, 0.5, 0.25], ["P", "4e", 0, 0, 0.1951], ["N", "2b", 0, 0, 0.5], ["N", "4e", 0, 0, 0.1152]], "relaxed_in": "r²SCAN", "starting_structure": "a guess, made by putting other elements into another crystal's structure, and relaxing or resizing it with learned potentials"}, "ground_state": {"method": "r²SCAN", "program": "our DFT code", "energy_above_hull_meV_per_atom": 0, "magnetic_order": "none"}, "notes_on_the_results": {"notes": ["Within 1.5 eV of the Fermi level the density of states, per eV and atom and averaged over about 0.1 eV, is highest (0.59) at −0.60 eV. It stays above half of that from −0.83 to +0.08 eV. Within 1.5 eV of the Fermi level it is lowest (0.13) at +0.60 eV."]}, "run_times": {"this_property": ["Our DFT code, r²SCAN single point with density of states (10 atoms, 10×10×10 k-mesh, 18×18×18 k-mesh for the density of states): 34 s on 16 vCPUs (AMD EPYC)."]}}